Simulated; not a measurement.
{"material": "amorphous Ge₃₆Sb₁₆As₈Te₄₀", "family": "chalcogenide glasses", "design": {"Ge": 36, "As": 8, "Sb": 16, "Si": 0, "Ga": 0, "chalcogens": {"Te": 100}}, "nominal_atomic_percent": {"Ge": 36, "Sb": 16, "As": 8, "Te": 40.0}, "method": "One small cell of this glass, which a learned potential quenched from the melt. r²SCAN-D3 in the DFT code relaxed the atoms without spin, in a cell whose volume the potential had set, and HSE06 was run on the result. A gap lies between a cell's highest filled and lowest empty levels at Γ. The gap without tail states leaves about four orbitals per hundred atoms out of each band. The formation energy is from the elements' crystals, with no correction. The quench is many orders of magnitude faster than any real melt's, and the glass has no hydrogen or pores, so a deposited film may be denser or lighter. This composition may crystallise or unmix when it is really melted. In tests r²SCAN-D3 lowered the potential's resting cells by 20 to 75 meV/atom, so the potential's structures are approximate.", "check_against_measurements": "None of these values has been checked against measurements.", "atoms_in_the_cell": {"As": 6, "Ge": 28, "Sb": 12, "Te": 31}, "shows_crystalline_order": false, "formation_energy_ev_per_atom": 0.065, "r2scan_gap_ev": 0.352, "r2scan_gap_without_tail_states_ev": 1.083, "hse06_gap_ev": 0.509, "hse06_gap_without_tail_states_ev": 1.358, "relaxation": {"converged": true, "steps": 31, "energy_change_ev": -2.695, "largest_force_left_ev_per_angstrom": 0.04}, "structure_from_the_learned_potential": {"cubic_cell_side_angstrom": 13.343, "positions_angstrom": {"As": [[4.602, 2.169, 0.66], [7.673, 8.745, 3.052], [5.566, 3.64, 6.475], [8.941, 3.267, 7.961], [11.185, 9.735, 0.87], [2.264, 1.362, 3.581]], "Ge": [[7.325, 7.016, 4.835], [0.914, 2.131, 0.06], [10.311, 3.25, 1.288], [12.927, 9.481, 11.014], [0.846, 0.833, 10.21], [10.25, 2.0, 9.734], [9.134, 13.124, 12.81], [0.556, 11.395, 7.613], [6.398, 1.84, 4.95], [1.554, 13.074, 0.184], [7.552, 13.124, 8.286], [4.008, 4.867, 5.019], [4.698, 1.208, 2.955], [8.34, 6.601, 0.24], [11.135, 7.907, 6.798], [7.028, 2.551, 0.56], [6.41, 7.823, 10.04], [8.362, 2.331, 11.698], [9.278, 8.951, 12.876], [4.011, 13.23, 13.266], [4.026, 5.525, 12.262], [7.089, 4.799, 1.686], [12.607, 2.067, 8.808], [1.77, 2.079, 5.918], [11.9, 12.926, 2.806], [11.268, 12.187, 0.463], [3.123, 8.49, 9.859], [4.394, 7.894, 2.764]], "Sb": [[3.23, 9.758, 12.26], [13.068, 12.184, 11.774], [10.141, 9.83, 3.353], [11.262, 5.506, 11.303], [3.847, 1.938, 7.666], [0.365, 9.655, 4.199], [1.22, 3.506, 2.343], [0.826, 8.439, 13.268], [1.19, 12.286, 2.712], [13.008, 4.708, 8.62], [8.063, 10.321, 7.178], [5.193, 12.268, 11.032]], "Te": [[10.854, 10.677, 6.49], [11.192, 7.328, 4.127], [11.775, 2.397, 12.444], [0.727, 8.605, 8.75], [8.851, 1.213, 6.32], [4.752, 11.998, 2.131], [12.068, 2.334, 3.157], [10.999, 6.031, 0.863], [6.32, 1.62, 10.099], [7.543, 10.984, 12.673], [8.354, 5.16, 11.221], [4.313, 6.079, 9.523], [2.374, 2.671, 11.281], [10.506, 8.417, 10.54], [8.223, 4.637, 4.038], [2.405, 10.717, 5.768], [10.938, 4.53, 6.756], [12.894, 0.754, 6.515], [1.308, 5.961, 12.194], [5.347, 7.985, 12.842], [4.47, 5.106, 2.293], [4.721, 7.355, 5.562], [5.096, 13.169, 6.293], [8.379, 7.385, 7.249], [5.043, 9.813, 8.626], [8.335, 0.785, 1.969], [1.429, 4.69, 5.783], [1.689, 7.538, 2.882], [6.799, 10.679, 4.656], [9.947, 12.746, 9.802], [2.557, 12.497, 9.184]]}}, "structure_relaxed_by_dft": {"cubic_cell_side_angstrom": 13.343, "positions_angstrom": {"As": [[4.512, 2.127, 0.916], [7.591, 8.871, 2.971], [5.6, 3.586, 6.007], [8.841, 3.193, 8.019], [10.968, 9.737, 0.571], [1.826, 1.503, 3.535]], "Ge": [[7.48, 7.082, 4.704], [0.957, 2.111, 0.062], [10.356, 3.578, 0.768], [12.975, 8.336, 10.834], [0.791, 0.585, 10.297], [10.26, 1.983, 9.812], [9.431, 13.283, 12.534], [0.815, 11.142, 7.444], [5.879, 1.556, 4.731], [1.418, 13.055, 0.502], [7.482, 12.937, 8.622], [3.895, 4.911, 4.663], [4.19, 0.994, 3.06], [8.391, 6.584, 0.306], [11.342, 7.999, 6.6], [6.997, 2.254, 1.04], [6.542, 7.739, 9.996], [8.278, 2.242, 12.193], [8.812, 9.222, 12.691], [3.888, 13.182, 0.113], [4.462, 5.454, 12.16], [7.265, 4.708, 1.68], [12.59, 1.905, 8.847], [1.721, 2.096, 5.937], [11.485, 13.302, 2.753], [11.321, 12.262, 0.41], [3.224, 8.4, 9.516], [4.446, 8.078, 2.764]], "Sb": [[3.21, 9.627, 11.934], [13.336, 11.918, 11.969], [10.185, 9.758, 3.135], [11.41, 6.129, 10.969], [3.856, 2.123, 7.535], [0.477, 9.4, 4.434], [1.242, 3.776, 2.107], [1.01, 8.369, 13.321], [0.712, 12.385, 3.029], [13.052, 4.522, 8.594], [8.318, 10.415, 6.955], [5.324, 12.329, 11.324]], "Te": [[11.058, 10.729, 6.522], [11.2, 7.311, 3.929], [11.947, 2.582, 12.225], [0.834, 8.306, 8.4], [9.047, 0.879, 6.767], [4.421, 11.808, 2.32], [11.92, 2.752, 2.801], [11.161, 6.223, 0.507], [6.292, 1.604, 10.459], [7.399, 11.762, 13.246], [7.839, 5.134, 11.535], [4.461, 6.069, 9.363], [2.476, 2.342, 11.295], [10.326, 8.767, 10.278], [8.175, 4.604, 4.155], [2.718, 10.595, 5.652], [10.744, 4.576, 6.884], [12.871, 0.816, 6.496], [1.683, 5.852, 12.319], [5.38, 8.03, 12.643], [4.668, 5.396, 1.948], [4.881, 7.304, 5.424], [5.156, 13.181, 6.599], [8.565, 7.552, 7.088], [5.215, 9.753, 8.569], [8.076, 1.223, 3.301], [1.32, 4.728, 6.232], [1.706, 7.458, 2.889], [6.788, 10.724, 4.612], [10.034, 12.659, 10.073], [2.543, 12.413, 9.106]]}}, "run_times": ["a learned potential's quench at 0.5 K/ps in LAMMPS, 4 melts to a run, 4 runs (400 atoms): 4,789 to 5,182 s each on 4 vCPUs (Intel Xeon).", "a learned potential's quench of 6 small cells in LAMMPS (81 atoms): 372 s on 4 vCPUs (AMD EPYC).", "r²SCAN-D3 relaxation, 6 runs (77 to 82 atoms): 69 to 229 s each on 16 vCPUs (AMD EPYC, Intel Xeon).", "r²SCAN-D3 single point, 6 runs (77 to 82 atoms): 14 to 19 s each on 16 vCPUs (AMD EPYC, Intel Xeon).", "HSE06 single point, 6 runs (77 to 82 atoms): 27 to 52 s each on 16 vCPUs (AMD EPYC)."]}